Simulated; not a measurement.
{"formula": "Ba2Cu3Al5", "space_group": "Ibam", "property": "orbital make-up of the electronic states", "method": {"name": "r²SCAN, with Löwdin's projections of the states", "program": "our DFT code", "known_error": "In our tests on 61 crystals, our DFT code and VASP agreed within 0.05 eV on a centre and 1 point on a share nine times in ten, but another choice of orbitals often changes a share by 10 to 60% of itself, and typically moves a centre by 0.1 eV, or by 0.3 for an early metal's d and 0.7 for a metal's p."}, "notes": ["Our DFT code projects the states on free atoms' orbitals, made orthogonal by Löwdin's method, and our own script averages over energy, so counts and shares are approximate.", "A shell's centre is the mean energy of the middle 80% of its filled states, over all its element's atoms, and its marks are the means around their 10% and 90% points. Its count includes its share of the bonds, so a formally empty shell has one too.", "Energies are from the Fermi level, and states are counted down to −12 eV, or −17 for Ba 5p and Al 3p. A shell may have gaps between its marks, so its centre is a mean and needn't be a level. Weight in a distant band can pull a mark far out, and the centre too.", "Densities of states are of both spins, and are converged to about 5%, except beside narrow peaks and in dips. Those at the Fermi level are averaged over about 0.1 eV, so beside a steep edge they take in its tail.", "The rest of the states lies in shells that aren't named, such as most elements' outer s, or in no orbital, as between the atoms. Most metals' empty p shells aren't projected on, so their neighbours' counts and shares take in part of that weight.", "The empty d shell of Ba is projected on for the shares, and not for the counts.", "The d shell of Ba is wide enough to take in part of the neighbours' states, so its weight at the Fermi level can be too high.", "These states are calculated without spin–orbit coupling, which would split Ba 5p."], "values": {"filled_shells": {"Ba 5p": {"electrons_per_atom": 5.9, "centre_eV": -13.16, "lower_mark_eV": -13.3, "upper_mark_eV": -11.9}, "Cu 3d": {"electrons_per_atom": 9.7, "centre_eV": -3.15, "lower_mark_eV": -3.7, "upper_mark_eV": -2.5}, "Al 3p": {"electrons_per_atom": 2.5, "centre_eV": -2.45, "lower_mark_eV": -6.8, "upper_mark_eV": -0.3}}, "states_at_the_fermi_level_per_eV_per_atom": 0.54, "mean_states_per_eV_per_atom_in_ranges_from_the_fermi_level": {"−1.5 to 0 eV": 0.52, "−0.3 to 0 eV": 0.59, "0 to 0.3 eV": 0.49, "0 to 1.5 eV": 0.36}, "shares_at_the_fermi_level_percent": {"Al 3p": 55, "Ba 5d": 26, "Cu 3d": 6, "the rest": 13}, "states_at_the_fermi_level_per_eV_per_atom_of_its_element": {"Ba 5d": 0.69, "Cu 3d": 0.11, "Al 3p": 0.6}}, "structure": {"cell": {"a": 11.144, "b": 12.569, "c": 6.178}, "sites": [["Ba", "8j", 0.2412, 0.127, 0], ["Cu", "4a", 0, 0, 0.25], ["Cu", "8j", 0.1286, 0.3825, 0], ["Al", "4b", 0.5, 0, 0.25], ["Al", "8g", 0, 0.2717, 0.25], ["Al", "8j", 0.1127, 0.8765, 0]], "relaxed_in": "r²SCAN", "starting_structure": "a guess, made by putting other elements into a known structure and scaling its cell"}, "ground_state": {"method": "r²SCAN", "program": "our DFT code", "energy_above_hull_meV_per_atom": 142, "magnetic_order": "none"}, "notes_on_the_results": {"notes": ["Within 1.5 eV of the Fermi level the density of states, per eV and atom and averaged over about 0.1 eV, is highest (0.60) at −0.75 eV. Within 1.5 eV of the Fermi level it is lowest (0.22) at +1.40 eV."]}, "run_times": {"this_property": ["Our DFT code, r²SCAN single point with density of states, 2 runs (20 atoms, 7×7×7 k-mesh, 12×12×12 k-mesh for the density of states): 2.5 to 2.8 min each on 16 vCPUs (Intel Xeon).", "Of these, the runs added for the analysis of the shells (methods run: r²SCAN) used 39 vCPU-minutes.", "Of these, the runs added for the analysis of the Fermi level (methods run: r²SCAN) used 44 vCPU-minutes.", "A calculation may also rest on runs that weren't added for it."]}}